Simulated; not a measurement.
{"formula": "Sc5Mn2C7", "space_group": "Cmmm", "property": "altermagnetism and spin splitting", "method": {"name": "r²SCAN", "program": "dft", "known_error": "Its classing of a given order agreed with a second analysis for all 137 antiferromagnets in our tests, so it is as sure as the calculated order and structure."}, "notes": ["The remaining notes are on the crystal's structure and ground state.", "r²SCAN can give a metal moments that are too large, or that the real one lacks, and can choose the wrong order."], "structure": {"cell": {"a": 7.55, "b": 13.481, "c": 3.241}, "sites": [["Sc", "2a", 0, 0, 0], ["Sc", "8q", 0.213, 0.3688, 0.5], ["Mn", "4i", 0, 0.2116, 0], ["C", "2b", 0.5, 0, 0], ["C", "4e", 0.25, 0.25, 0], ["C", "4g", 0.3228, 0, 0], ["C", "4j", 0, 0.1225, 0.5]], "relaxed_in": "r²SCAN", "starting_structure": "a guess, made by putting other elements into another crystal's structure, and relaxing or resizing it with learned potentials"}, "values": {"is_altermagnet": false, "largest_spin_moment_within_a_sphere_μB": 2.0}, "ground_state": {"method": "r²SCAN", "program": "dft", "energy_above_hull_meV_per_atom": 19, "magnetic_order": "antiferromagnetic"}, "notes_on_the_results": {"notes": ["In the calculated order, spins are parallel out to 3.24 Å, and opposed in all of the Mn–Mn pairs at 3.91 Å and in all at 5.08 Å. The real crystal's pattern can be another.", "It isn't an altermagnet, since an inversion takes one spin's atoms to the other's, which makes the two spins' bands the same at every k-point. None of the orders that were searched is one."]}}